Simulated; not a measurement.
{"series": "A film of polar (Pca2₁) Hf₀.₅Zr₀.₅O₂ (001), 8 cation planes thick, at the polar bulk's lattice, between two like electrodes, polarised upwards, with one O vacancy between cation planes 4 and 5, on a site that is fourfold in the bulk", "what_changes": "both electrodes", "about": "These values are gathered from the members' own records, and the series may have further members that aren't given here. A pair of members is compared in the methods that have both. The methods disagree on it if two put it in opposite orders, each by more than any stated margin, and it's otherwise too close to tell if one is within that margin. Signs are counted likewise. A percentage is null where the mean size is within the margin. Agreement between methods doesn't show that they're right.", "quantities": [{"quantity": "the energy to make the defect, in eV, against half of O₂", "methods_and_checks": ["Each is a shorted, periodic stack at 0 K, relaxed in r²SCAN+rVV10 in VASP from one domain, with interfaces that the learned potential PET-MAD proposed. The other methods are single points on that structure. The electrodes are strained onto the film, by amounts and in cells that can differ between members. An alloy is one ordered arrangement. A stack with an electrode of pure Fe, Co or Ni has collinear spin, and any other has no spin, even if it's magnetic. A defect can trade electrons with the electrodes, and a charged one is then a sheet of charge, which can cost more than a dilute one would. These energies have no measured values to be checked against. Faces of nearly the same energy can have very different barriers, and the search can miss a lower one. Between HfO₂, Hf₀.₅Zr₀.₅O₂ and ZrO₂ on one electrode, beyond the usual shift between those films, 30% of the barriers differed by over 0.25 eV (14% of their mean), and the worst by 2.5 eV, which can reverse the change on switching. So such a difference may come from the face that was found, and not from the film or electrode."], "members": [{"member": "Mo(110)", "note": "There is one in 79 Å², and the emptied site is 8.8 Å above the bottom cation plane. Its cell has 79 Å², with an electrode strained by up to 3%.", "r²SCAN+rVV10": 6.56, "PBEsol": 6.06, "LDA": 6.53, "RPBE": 5.57}, {"member": "Ti-ended TiN(111)", "note": "There is one in 79 Å², and the emptied site is 8.8 Å above the bottom cation plane. Its cell has 79 Å², with an electrode strained by up to 1%.", "r²SCAN+rVV10": 6.51, "PBEsol": 6.04, "LDA": 6.53, "RPBE": 5.45}], "agreement": {"margin": 0.05, "all methods": {"on_each_member's_sign": {"agree": 2, "disagree": 0}, "on_each_pair's_order": {"agree": 0, "disagree": 0, "too_close_to_tell": 1}}, "PBEsol against r²SCAN+rVV10": {"on_each_member's_sign": {"agree": 2, "disagree": 0}, "on_each_pair's_order": {"agree": 0, "disagree": 0, "too_close_to_tell": 1}, "mean_difference": -0.485, "mean_absolute_difference_as_percent_of_the_mean_size": 7.4, "mean_absolute_difference_in_changes_between_members_as_percent_of_their_mean_size": null}, "LDA against r²SCAN+rVV10": {"on_each_member's_sign": {"agree": 2, "disagree": 0}, "on_each_pair's_order": {"agree": 0, "disagree": 0, "too_close_to_tell": 1}, "mean_difference": -0.005, "mean_absolute_difference_as_percent_of_the_mean_size": 0.4, "mean_absolute_difference_in_changes_between_members_as_percent_of_their_mean_size": null}, "RPBE against r²SCAN+rVV10": {"on_each_member's_sign": {"agree": 2, "disagree": 0}, "on_each_pair's_order": {"agree": 0, "disagree": 0, "too_close_to_tell": 1}, "mean_difference": -1.02, "mean_absolute_difference_as_percent_of_the_mean_size": 15.7, "mean_absolute_difference_in_changes_between_members_as_percent_of_their_mean_size": null}}}]}